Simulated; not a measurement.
{"subject": "a clean grain boundary", "material": "Si (diamond)", "boundary": "Σ77 (645)[11-2] symmetric tilt boundary", "method": "Plane-wave PAW DFT in our DFT code, at 0 K, without vibrations or spin–orbit coupling. The cell is a periodic bicrystal of 202 atoms, with two equivalent boundaries about 16 Å apart. r²SCAN relaxed its atoms (to 0.01 eV/Å, from a shaken start in place of the program's test for saddles) and its third vector, with the other two held at r²SCAN's bulk lattice. The boundary's energy is the bicrystal's excess over the perfect crystal, on the same k-points in the plane. The work of separation is the energy to part one boundary into two faces in the same repeat, so it has no plastic work and no larger reconstruction. The faces are as the cut leaves them, and may keep part of the boundary. r²SCAN relaxed the faces on a coarser mesh, and their energy is on the bicrystal's. The values in HSE06 and PBEsol are single points on r²SCAN's structures, scaled evenly to each method's own bulk volume. The bicrystal's mesh has 3 k-points, a Gaussian smearing of 0.01 eV is extrapolated to none, and the smooth cutoff's middle is 450 eV in r²SCAN, 300 eV in HSE06 and 450 eV in PBEsol. The search for lower electronic states was on for these energies.", "search": "Potentials only proposed the structures. 12,644 trials, many with annealing, varied the grains' slide and the boundary's number of atoms, in one coincidence cell alone. Most ran on Tersoff's and Kumagai's potentials for silicon, scaled to this lattice, and the learned potential PET-MAD ranked the best. The first two searches, which were independent, ended on the same energy. r²SCAN relaxed 4 candidates, and this is the lowest that ended soundly, or the simplest within 0.003 J/m² plus 0.7% of it. The cut is the weakest that the potential found among 142 flat and wavy ones, with the two weakest compared in r²SCAN.", "lab_check": "Our energies of semiconductors' boundaries have no lab check, as we found no usable measurement in Si or Ge.", "our_tests": "These are of samples from all our crystals. Of 62 boundaries searched again, about three times as long and from other seeds, 4 fell by 3 to 5% in energy and no other by over 1%. In 30, grains 1.7 times as thick changed the energy by 1.3% on average (at most 6.5%), and the excess volume by 0.03 Å (10% of its mean). Relaxing 13 again, with no symmetry and the program's own tolerances and test for saddles, left 12 within 0.5%, while one grain of the other transformed. On six, VASP's r²SCAN was within 3% of our DFT code's in the work of separation, and in the energy within 4%, or 0.003 J/m² for a twin of 0.02.", "doubts": ["Its work of separation is an upper bound, as a larger repeat or a further search may find a weaker cut.", "Some of these results are doubtful; see the notes after them."], "geometry": {"relation": "The upper grain is the lower one turned by 180° about the boundary's normal.", "disorientation_deg": 55.1, "lower_grain's_directions": {"x": "[11-2]", "y": "[-13 17 2]"}, "r²SCAN_lattice_constants_A": [5.444, 5.444, 5.444], "in_series": ["symmetric tilt about [11-2], at 161.4° (the tilt angle, which is 0° on (1-10))"]}, "boundary_energy_J_m2": {"r²SCAN": 0.838, "HSE06": 0.834, "PBEsol": 0.714}, "work_of_separation_J_m2": {"r²SCAN": 2.35, "HSE06": 2.42, "PBEsol": 2.4}, "agreement": "The methods agree on the sign of the boundary's energy, and span 15% of r²SCAN's value. The methods agree on the sign of the work of separation, and span 3% of r²SCAN's value.", "r²SCAN_plain_faces": {"about": "r²SCAN relaxed the perfect crystal's slab, 14 Å thick or more and in its smallest repeat, at the flat cut on this plane that the potential found weakest. Where the grains' planes differ, it's the mean of their two slabs. The work to those faces is the work of that cleaving less the boundary's energy.", "work_of_cleaving_the_perfect_crystal_J_m2": 3.29, "work_of_separation_to_those_faces_J_m2": 2.45}, "r²SCAN_form": {"about": "A bond joins atoms within 2.95 Å. An atom is disturbed if its nearest shells, of twelve or more atoms, lie, as a root mean square, over a tenth of the shortest bond from their places in either grain. A hole's radius is the distance from its middle to the nearest nucleus. Counts are for one boundary.", "excess_volume_A3_per_A2": 0.11, "repeat_in_coincidence_cells": 1, "repeat's_area_A2": 130.0, "the_boundary's_plane_is": "no mirror or glide plane", "disturbed_atoms_per_nm2": 38.4, "net_bonds_missing_per_nm2": 0.0, "bonds_cut_in_separation_per_nm2": 9.2, "shortest_distances_A": {"bicrystal": {"Si–Si": 2.26}, "bulk": {"Si–Si": 2.36}}, "roomiest_hole's_radius_A": {"bicrystal": 2.71, "bulk": 2.36}}, "r²SCAN_sites": {"about": "The 12 most disturbed of the boundary's unlike sites, and then the bulk's.", "columns": ["element", "height_over_the_boundary_A", "in_each_repeat", "bonds", "shortest_bond_A", "mean_bond_A", "voronoi_volume_A3"], "rows": [["Si", -0.98, 1, 4, 2.32, 2.4, 20.8], ["Si", -0.16, 1, 4, 2.36, 2.43, 21.8], ["Si", 0.5, 1, 4, 2.31, 2.38, 20.7], ["Si", -0.08, 1, 4, 2.4, 2.41, 22.1], ["Si", -0.76, 1, 4, 2.31, 2.42, 21.1], ["Si", -1.15, 1, 4, 2.38, 2.4, 21.1], ["Si", 0.26, 1, 4, 2.32, 2.35, 20.1], ["Si", 0.66, 1, 4, 2.32, 2.35, 20.3], ["Si", -1.19, 1, 4, 2.28, 2.33, 19.0], ["Si", 1.05, 1, 4, 2.28, 2.29, 18.8], ["Si", 0.99, 1, 4, 2.31, 2.36, 20.5], ["Si", -2.07, 1, 4, 2.35, 2.37, 21.3], ["Si", "bulk", null, 4, 2.36, 2.36, 20.2]]}, "band_edges_eV": {"about": "The bicrystal's levels are of its sampled k-points alone, which can miss their extremes by tenths of an eV, and a level within about 0.05 eV of an edge can't be told from it. The grains' edges are the perfect crystal's, aligned by the potentials at the atoms in their middles, and where the grains differ, the edge nearer to midgap is taken, and their offset alone narrows the cell's gap. A level beyond its edge, or a gap wider than the crystal's, comes from that sampling or the thin grains, and means only that no level was found in the gap there.", "r²SCAN": {"gap": 0.82, "the_perfect_crystal's_gap": 0.8, "highest_filled_level_over_the_valence_edge": 0.0, "lowest_empty_level_over_the_conduction_edge": 0.02}, "HSE06": {"gap": 1.19, "the_perfect_crystal's_gap": 1.14, "highest_filled_level_over_the_valence_edge": 0.0, "lowest_empty_level_over_the_conduction_edge": 0.06}, "PBEsol": {"gap": 0.56, "the_perfect_crystal's_gap": 0.5, "highest_filled_level_over_the_valence_edge": -0.01, "lowest_empty_level_over_the_conduction_edge": 0.06}}, "r²SCAN_other_forms": [{"repeat_in_coincidence_cells": 1, "boundary_energy_J_m2": 0.841, "excess_volume_A3_per_A2": 0.06}, {"repeat_in_coincidence_cells": 1, "boundary_energy_J_m2": 0.876, "excess_volume_A3_per_A2": 0.09}], "r²SCAN_structure": {"about": "The relaxed bicrystal, in Cartesian Å. One boundary lies at z = 15.78, and the other at about 0.", "cell": [[6.668, 0.0, 0.0], [2.223, 19.503, 0.0], [0.0, 0.0, 31.555]], "atoms": ["Si 6.00 5.22 0.26", "Si 7.07 9.22 0.50", "Si 5.45 7.47 0.66", "Si 1.52 5.48 0.99", "Si 2.78 3.54 1.05", "Si 5.02 19.35 1.11", "Si 6.12 1.74 1.11", "Si 8.33 17.42 1.14", "Si 4.97 15.50 1.20", "Si 4.98 3.70 1.69", "Si 1.65 1.73 1.86", "Si 1.63 13.42 1.87", "Si 7.22 19.37 1.91", "Si 3.88 17.49 1.96", "Si 4.99 11.69 2.08", "Si 7.18 15.55 2.10", "Si 3.88 13.73 2.46", "Si 1.42 9.74 2.62", "Si 4.92 7.84 2.93", "Si 7.11 11.81 3.12", "Si 3.77 9.90 3.15", "Si 1.56 6.07 3.30", "Si 7.08 8.03 3.85", "Si 5.00 4.13 3.90", "Si 3.79 6.13 4.10", "Si 1.66 2.20 4.11", "Si 4.99 0.27 4.23", "Si 3.85 17.87 4.35", "Si 0.58 4.26 4.49", "Si 7.16 15.96 4.52", "Si 3.90 2.28 4.82", "Si 3.84 14.10 4.85", "Si 0.53 0.38 5.03", "Si 6.06 17.97 5.19", "Si 2.70 16.10 5.38", "Si 7.13 12.20 5.40", "Si 3.81 10.29 5.53", "Si 6.03 14.24 5.71", "Si 2.73 12.33 6.02", "Si 7.12 8.38 6.13", "Si 3.81 6.51 6.41", "Si 6.00 10.42 6.46", "Si 2.71 8.56 6.74", "Si 0.56 4.61 6.81", "Si 3.89 2.68 7.12", "Si 6.03 6.59 7.21", "Si 0.52 0.79 7.34", "Si 6.03 18.39 7.54", "Si 2.77 4.71 7.56", "Si 2.67 16.49 7.75", "Si 6.11 2.84 7.90", "Si 6.01 14.61 8.05", "Si 2.74 0.92 8.14", "Si 8.26 18.52 8.32", "Si 2.73 12.70 8.36", "Si 4.88 16.62 8.57", "Si 6.04 10.79 8.78", "Si 8.22 14.69 8.82", "Si 2.71 8.92 9.04", "Si 4.94 12.83 9.17", "Si 1.63 10.95 9.52", "Si 6.03 6.96 9.52", "Si 4.91 8.99 9.82", "Si 2.76 5.09 9.88", "Si 1.64 7.13 10.13", "Si 6.09 3.25 10.26", "Si 2.73 1.35 10.47", "Si 8.26 18.96 10.63", "Si 4.93 5.26 10.77", "Si 4.87 17.00 10.90", "Si 1.64 3.38 11.09", "Si 8.20 15.06 11.15", "Si 4.95 1.47 11.29", "Si 3.80 19.05 11.43", "Si 4.97 13.16 11.49", "Si 7.13 17.13 11.54", "Si 1.68 11.30 11.87", "Si 3.75 15.14 11.88", "Si 4.92 9.35 12.11", "Si 7.19 13.27 12.36", "Si 1.65 7.51 12.41", "Si 3.94 11.39 12.65", "Si 7.16 9.49 12.77", "Si 4.90 5.68 13.16", "Si 3.76 7.75 13.45", "Si 1.64 3.80 13.50", "Si 4.92 1.86 13.67", "Si 7.18 5.91 13.71", "Si 3.76 19.47 13.75", "Si 7.04 17.49 13.81", "Si 3.54 15.57 14.14", "Si 3.86 3.89 14.41", "Si 0.48 1.96 14.48", "Si 5.99 19.48 14.52", "Si 2.57 17.63 14.58", "Si 5.79 15.68 14.59", "Si 6.47 13.38 14.63", "Si 4.99 11.49 14.80", "Si 6.65 9.68 15.02", "Si 7.42 7.28 15.61", "Si 2.96 8.25 15.70", "Si 2.89 14.28 16.04", "Si 1.82 10.28 16.28", "Si 3.44 12.03 16.44", "Si 7.37 14.02 16.77", "Si 6.11 15.96 16.83", "Si 2.77 17.76 16.89", "Si 3.87 0.15 16.88", "Si 0.56 2.08 16.92", "Si 3.92 4.00 16.98", "Si 3.91 15.81 17.46", "Si 7.24 17.77 17.64", "Si 7.26 6.08 17.64", "Si 1.67 0.13 17.69", "Si 5.01 2.02 17.74", "Si 3.90 7.82 17.86", "Si 1.71 3.95 17.87", "Si 5.01 5.77 18.24", "Si 7.48 9.76 18.40", "Si 3.97 11.66 18.71", "Si 1.78 7.69 18.90", "Si 5.12 9.61 18.92", "Si 7.33 13.44 19.08", "Si 1.81 11.48 19.62", "Si 3.89 15.37 19.68", "Si 5.10 13.37 19.87", "Si 7.23 17.31 19.89", "Si 3.90 19.24 20.01", "Si 5.04 1.63 20.12", "Si 8.31 15.25 20.27", "Si 1.73 3.54 20.30", "Si 4.99 17.22 20.60", "Si 5.05 5.40 20.63", "Si 8.36 19.13 20.80", "Si 2.83 1.53 20.96", "Si 6.19 3.40 21.16", "Si 1.76 7.31 21.18", "Si 5.08 9.21 21.31", "Si 2.86 5.26 21.49", "Si 6.16 7.17 21.79", "Si 1.77 11.12 21.91", "Si 5.08 12.99 22.19", "Si 2.89 9.09 22.23", "Si 6.18 10.94 22.52", "Si 8.33 14.89 22.58", "Si 5.00 16.82 22.90", "Si 2.86 12.91 22.99", "Si 8.37 18.71 23.12", "Si 2.86 1.12 23.32", "Si 6.12 14.79 23.34", "Si 6.22 3.02 23.53", "Si 2.78 16.67 23.67", "Si 2.88 4.89 23.82", "Si 6.15 18.58 23.91", "Si 0.63 0.98 24.10", "Si 6.16 6.81 24.14", "Si 4.01 2.89 24.35", "Si 2.85 8.71 24.56", "Si 0.67 4.81 24.60", "Si 6.18 10.58 24.82", "Si 3.95 6.68 24.94", "Si 7.26 8.56 25.30", "Si 2.86 12.54 25.30", "Si 3.98 10.51 25.60", "Si 6.13 14.41 25.66", "Si 7.25 12.37 25.91", "Si 2.80 16.25 26.04", "Si 6.16 18.16 26.25", "Si 0.63 0.55 26.41", "Si 3.96 14.24 26.55", "Si 4.02 2.51 26.68", "Si 7.25 16.13 26.86", "Si 0.69 4.44 26.93", "Si 3.94 18.03 27.07", "Si 5.09 0.45 27.21", "Si 3.92 6.34 27.27", "Si 1.76 2.37 27.32", "Si 7.21 8.20 27.65", "Si 5.14 4.36 27.65", "Si 3.97 10.15 27.88", "Si 1.70 6.23 28.14", "Si 7.24 12.00 28.19", "Si 4.95 8.11 28.43", "Si 1.73 10.01 28.55", "Si 3.99 13.83 28.94", "Si 5.13 11.75 29.23", "Si 7.25 15.70 29.27", "Si 3.97 17.64 29.45", "Si 1.71 13.59 29.49", "Si 5.13 0.04 29.52", "Si 1.85 2.01 29.58", "Si 5.35 3.93 29.92", "Si 5.03 15.61 30.19", "Si 8.41 17.54 30.26", "Si 2.90 0.02 30.30", "Si 6.32 1.87 30.36", "Si 3.10 3.83 30.37", "Si 2.42 6.13 30.41", "Si 3.90 8.02 30.58", "Si 2.24 9.83 30.79", "Si 1.47 12.22 31.39", "Si 5.93 11.26 31.48"]}, "notes_on_the_results": {"doubts": ["The grains are distorted even in their middles (an atom's neighbours lie up to 0.15 Å from their places), so the two boundaries interact. ", "Its other forms may differ from it only in their grains' thickness.", "In r²SCAN, HSE06 and PBEsol the cleaved cell is spin-polarised."]}, "run_times": ["search for the boundary's low forms, on Tersoff's potential for silicon (in LAMMPS) and the learned potential PET-MAD, 3 runs: 2,043 to 2,678 s each on 16 vCPUs (AMD EPYC, Intel Xeon).", "search for the boundary's low forms, on Kumagai's potential for silicon (in LAMMPS) and the learned potential PET-MAD, 3 runs: 2,047 to 2,686 s each on 16 vCPUs (AMD EPYC, Intel Xeon).", "r²SCAN relaxation of the bulk, in our DFT code (2 atoms): 4 s on 16 vCPUs (AMD EPYC).", "r²SCAN relaxation of one form of the boundary, with single points of it and of the perfect crystal, in our DFT code, 4 runs (196 to 206 atoms): 194 to 388 s each on 16 vCPUs (AMD EPYC 9755).", "r²SCAN single points of the bicrystal and the perfect crystal, in our DFT code, 3 runs (196 to 206 atoms): 236 to 817 s each on 32 vCPUs (AMD EPYC 9755, Intel Xeon).", "search for the weakest cut, on the learned potential PET-MAD (202 atoms): 143 s on 16 vCPUs (Intel Xeon).", "r²SCAN relaxation and single point of the cleaved cell, in our DFT code, 2 runs (202 atoms): 1,711 to 4,947 s each on 32 vCPUs (Intel Xeon).", "HSE06 relaxation of the bulk, in our DFT code (2 atoms): 17 s on 16 vCPUs (AMD EPYC).", "HSE06 single points of the bicrystal and the perfect crystal, in our DFT code (202 atoms): 40 s on one H100.", "HSE06 single point of the cleaved cell, in our DFT code (202 atoms): 53 s on one H100.", "PBEsol relaxation of the bulk, in our DFT code (2 atoms): 4 s on 16 vCPUs (AMD EPYC).", "PBEsol single points of the bicrystal and the perfect crystal, in our DFT code (202 atoms): 404 s on 16 vCPUs (Intel Xeon).", "PBEsol single point of the cleaved cell, in our DFT code (202 atoms): 558 s on 32 vCPUs (Intel Xeon).", "search for the perfect crystal's weakest flat cut, on the learned potential PET-MAD (92 atoms): 49 s on 8 vCPUs (Intel Xeon).", "r²SCAN relaxation and single point of the cleaved cell, in our DFT code (92 atoms): 1,069 s on 16 vCPUs (Intel Xeon)."]}